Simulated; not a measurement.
{"series": "Nb clusters on W(110)", "what_changes": "the number of atoms", "about": "These values are gathered from the members' own records, and the series may have further members that aren't given here. A pair of members is compared in the methods that have both. The methods disagree on it if two put it in opposite orders, each by more than any stated margin, and it's otherwise too close to tell if one is within that margin. Signs are counted likewise. A percentage is null where the mean size is within the margin. Agreement between methods doesn't show that they're right.", "quantities": [{"quantity": "binding of the last atom, against a lone adatom, in eV", "methods_and_checks": ["Slab DFT in our DFT code, on the lowest flat and heaped clusters that a search with learned potentials and DFT found. Each semilocal method relaxed those, and any hybrid's or VASP's values are single points. A positive binding is a gain. One that breaks or much stretches a bond of the slab counts as reacted, and is used only where no other was found, or where most clusters react. A cluster is heaped if an atom sits on top of others, or stands over 1.2 Å above one and clearly further from the slab, so an upright one counts. Any other is called flat, and can be tilted, puckered or even three-dimensional. Either may be a saddle. This method missed our own marks against measurements. In r²SCAN+rVV10, dimers' binding on metals had a median error of 47% (0.09 eV; always guessing the measured median gives 34%), too strong in 6 of 14, with the right sign in 10 of 11 changes over 0.1 eV. Lone atoms' binding, nearly all on metals, had a median error of 26% (0.53 eV; always guessing the measured median gives 15%), too strong in 21 of 26, with the right sign in 48 of 62 changes over 0.1 eV. Whether the flat cluster of six is the lower gave the observed wetting in 50 of 59 pairs, and wrongly said 'wets' in 9 and 'does not wet' in 0, while guessing that metals alone are wetted gets 50. No nitride, silica or passivated face was among these. The search can miss a form's lowest cluster, and the slab, its mesh or a sheet's cell can be too small. A search of twice the effort from another seed, on 25 random pairs whose surface mostly stays intact, ended over 0.1 eV lower for 8 of 129 structures and as much higher for 1 (by at most 1.2 eV, or 11% of that one's binding against free atoms). It found 6 forms that the first hadn't, and missed 3. With a denser mesh (and a metal one layer thicker) or a wider sheet, the binding per atom of 12 clusters of four against free atoms moved by at most 0.09 eV (2%). Heaped less flat moved by at most 0.11 eV (10% of its mean size), but for one case whose new search missed the lowest heap, by 2.0 eV."], "members": [{"member": "2 atoms", "note": "Its own record lists doubts.", "r²SCAN+rVV10": 0.39, "RPBE": 0.37, "PBEsol": 0.49}, {"member": "3 atoms", "note": "Its own record lists doubts.", "r²SCAN+rVV10": 0.64, "RPBE": 0.55, "PBEsol": 0.7}, {"member": "4 atoms", "note": "Its own record lists doubts.", "r²SCAN+rVV10": 0.62, "RPBE": 0.63, "PBEsol": 0.85}, {"member": "5 atoms", "note": "Its own record lists doubts.", "r²SCAN+rVV10": 0.44, "RPBE": 0.34, "PBEsol": 0.49}, {"member": "6 atoms", "note": "Its own record lists doubts.", "r²SCAN+rVV10": 0.86, "RPBE": 0.78, "PBEsol": 1.0}], "agreement": {"margin": 0.05, "all methods": {"on_each_member's_sign": {"agree": 5, "disagree": 0}, "on_each_pair's_order": {"agree": 8, "disagree": 0, "too_close_to_tell": 2}}, "RPBE against r²SCAN+rVV10": {"on_each_member's_sign": {"agree": 5, "disagree": 0}, "on_each_pair's_order": {"agree": 8, "disagree": 0, "too_close_to_tell": 2}, "mean_difference": -0.056, "mean_absolute_difference_as_percent_of_the_mean_size": 10.2, "mean_absolute_difference_in_changes_between_members_as_percent_of_their_mean_size": 25.4}, "PBEsol against r²SCAN+rVV10": {"on_each_member's_sign": {"agree": 5, "disagree": 0}, "on_each_pair's_order": {"agree": 8, "disagree": 0, "too_close_to_tell": 2}, "mean_difference": 0.116, "mean_absolute_difference_as_percent_of_the_mean_size": 19.7, "mean_absolute_difference_in_changes_between_members_as_percent_of_their_mean_size": 38.6}}}, {"quantity": "energy per atom over the bulk metal, in eV", "methods_and_checks": ["Slab DFT in our DFT code, on the lowest flat and heaped clusters that a search with learned potentials and DFT found. Each semilocal method relaxed those, and any hybrid's or VASP's values are single points. A positive binding is a gain. One that breaks or much stretches a bond of the slab counts as reacted, and is used only where no other was found, or where most clusters react. A cluster is heaped if an atom sits on top of others, or stands over 1.2 Å above one and clearly further from the slab, so an upright one counts. Any other is called flat, and can be tilted, puckered or even three-dimensional. Either may be a saddle. This method missed our own marks against measurements. In r²SCAN+rVV10, dimers' binding on metals had a median error of 47% (0.09 eV; always guessing the measured median gives 34%), too strong in 6 of 14, with the right sign in 10 of 11 changes over 0.1 eV. Lone atoms' binding, nearly all on metals, had a median error of 26% (0.53 eV; always guessing the measured median gives 15%), too strong in 21 of 26, with the right sign in 48 of 62 changes over 0.1 eV. Whether the flat cluster of six is the lower gave the observed wetting in 50 of 59 pairs, and wrongly said 'wets' in 9 and 'does not wet' in 0, while guessing that metals alone are wetted gets 50. No nitride, silica or passivated face was among these. The search can miss a form's lowest cluster, and the slab, its mesh or a sheet's cell can be too small. A search of twice the effort from another seed, on 25 random pairs whose surface mostly stays intact, ended over 0.1 eV lower for 8 of 129 structures and as much higher for 1 (by at most 1.2 eV, or 11% of that one's binding against free atoms). It found 6 forms that the first hadn't, and missed 3. With a denser mesh (and a metal one layer thicker) or a wider sheet, the binding per atom of 12 clusters of four against free atoms moved by at most 0.09 eV (2%). Heaped less flat moved by at most 0.11 eV (10% of its mean size), but for one case whose new search missed the lowest heap, by 2.0 eV."], "members": [{"member": "2 atoms", "note": "Its own record lists doubts.", "r²SCAN+rVV10": 0.24, "RPBE": 0.21, "PBEsol": 0.37}, {"member": "3 atoms", "note": "Its own record lists doubts.", "r²SCAN+rVV10": 0.09, "RPBE": 0.09, "PBEsol": 0.22}, {"member": "4 atoms", "note": "Its own record lists doubts.", "r²SCAN+rVV10": 0.02, "RPBE": 0.01, "PBEsol": 0.11}, {"member": "5 atoms", "note": "Its own record lists doubts.", "r²SCAN+rVV10": 0.02, "RPBE": 0.02, "PBEsol": 0.11}, {"member": "6 atoms", "note": "Its own record lists doubts.", "r²SCAN+rVV10": -0.06, "RPBE": -0.05, "PBEsol": 0.03}], "agreement": {"margin": 0.04, "all methods": {"on_each_member's_sign": {"agree": 2, "disagree": 0, "too_close_to_tell": 3}, "on_each_pair's_order": {"agree": 9, "disagree": 0, "too_close_to_tell": 1}}, "RPBE against r²SCAN+rVV10": {"on_each_member's_sign": {"agree": 3, "disagree": 0, "too_close_to_tell": 2}, "on_each_pair's_order": {"agree": 9, "disagree": 0, "too_close_to_tell": 1}, "mean_difference": -0.006, "mean_absolute_difference_as_percent_of_the_mean_size": 11.6, "mean_absolute_difference_in_changes_between_members_as_percent_of_their_mean_size": 13.4}, "PBEsol against r²SCAN+rVV10": {"on_each_member's_sign": {"agree": 2, "disagree": 0, "too_close_to_tell": 3}, "on_each_pair's_order": {"agree": 9, "disagree": 0, "too_close_to_tell": 1}, "mean_difference": 0.106, "mean_absolute_difference_as_percent_of_the_mean_size": 123.3, "mean_absolute_difference_in_changes_between_members_as_percent_of_their_mean_size": 17.9}}}, {"quantity": "heaped less flat, for the whole cluster (positive if flat is lower), in eV", "methods_and_checks": ["Slab DFT in our DFT code, on the lowest flat and heaped clusters that a search with learned potentials and DFT found. Each semilocal method relaxed those, and any hybrid's or VASP's values are single points. A positive binding is a gain. One that breaks or much stretches a bond of the slab counts as reacted, and is used only where no other was found, or where most clusters react. A cluster is heaped if an atom sits on top of others, or stands over 1.2 Å above one and clearly further from the slab, so an upright one counts. Any other is called flat, and can be tilted, puckered or even three-dimensional. Either may be a saddle. This method missed our own marks against measurements. In r²SCAN+rVV10, dimers' binding on metals had a median error of 47% (0.09 eV; always guessing the measured median gives 34%), too strong in 6 of 14, with the right sign in 10 of 11 changes over 0.1 eV. Lone atoms' binding, nearly all on metals, had a median error of 26% (0.53 eV; always guessing the measured median gives 15%), too strong in 21 of 26, with the right sign in 48 of 62 changes over 0.1 eV. Whether the flat cluster of six is the lower gave the observed wetting in 50 of 59 pairs, and wrongly said 'wets' in 9 and 'does not wet' in 0, while guessing that metals alone are wetted gets 50. No nitride, silica or passivated face was among these. The search can miss a form's lowest cluster, and the slab, its mesh or a sheet's cell can be too small. A search of twice the effort from another seed, on 25 random pairs whose surface mostly stays intact, ended over 0.1 eV lower for 8 of 129 structures and as much higher for 1 (by at most 1.2 eV, or 11% of that one's binding against free atoms). It found 6 forms that the first hadn't, and missed 3. With a denser mesh (and a metal one layer thicker) or a wider sheet, the binding per atom of 12 clusters of four against free atoms moved by at most 0.09 eV (2%). Heaped less flat moved by at most 0.11 eV (10% of its mean size), but for one case whose new search missed the lowest heap, by 2.0 eV."], "members": [{"member": "4 atoms", "note": "Its own record lists doubts.", "r²SCAN+rVV10": 2.69, "RPBE": 2.42, "PBEsol": 2.63}, {"member": "5 atoms", "note": "Its own record lists doubts.", "r²SCAN+rVV10": 1.31, "RPBE": 1.22, "PBEsol": 1.33}, {"member": "6 atoms", "note": "Its own record lists doubts.", "r²SCAN+rVV10": 1.72, "RPBE": 1.53, "PBEsol": 1.68}], "agreement": {"margin": 0.05, "all methods": {"on_each_member's_sign": {"agree": 3, "disagree": 0}, "on_each_pair's_order": {"agree": 3, "disagree": 0}}, "RPBE against r²SCAN+rVV10": {"on_each_member's_sign": {"agree": 3, "disagree": 0}, "on_each_pair's_order": {"agree": 3, "disagree": 0}, "mean_difference": -0.183, "mean_absolute_difference_as_percent_of_the_mean_size": 9.6, "mean_absolute_difference_in_changes_between_members_as_percent_of_their_mean_size": 13.0}, "PBEsol against r²SCAN+rVV10": {"on_each_member's_sign": {"agree": 3, "disagree": 0}, "on_each_pair's_order": {"agree": 3, "disagree": 0}, "mean_difference": -0.0267, "mean_absolute_difference_as_percent_of_the_mean_size": 2.1, "mean_absolute_difference_in_changes_between_members_as_percent_of_their_mean_size": 5.8}}}]}